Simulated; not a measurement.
{"reaction": "ZrCl4 + SiF4 → ZrCl3F + SiClF3", "what": "Exchange of ligands in the gas: Cl on Zr changes places with F on the Si of SiF4.", "about": "One reaction of two uncharged molecules in the gas. The first is a precursor for atomic layer or chemical vapour deposition, a fragment of one or the product of its earlier exchanges, and the other a co-reactant, etchant, by-product or radical that it may meet. Such reactions run where doses overlap, and are only analogues of those on a surface. The reaction was listed by rule, so the same pair may react faster in another way, and its molecules may never have been made. Each is taken as a monomer, though some, such as BH3 and many of Al's, dimerise. Formulas show which atoms are joined, and no multiple bonds.", "method": {"program": "PySCF 2.15.1, in Gaussian basis sets with density fitting. Elements beyond Kr have scalar-relativistic core potentials, and lighter ones no relativity.", "search": "The learned potential OrbMol-v2 searched each molecule's shapes, conformers and spins. It sought the path from random guesses with the bonds half made, and by drawing the free molecules together, and followed each saddle down on both sides. Isomers of one complex are taken to interconvert freely.", "structures": "The lowest few forms of each molecule and the lowest path's saddles were relaxed in ωB97X-D3(BJ), in def2-TZVP with def2-SVP on C and H. So were that path's intermediates, and the reactants' complex and the deepest one where the potential binds them by over 34 kJ/mol, in one whole spin. That functional also gave the harmonic vibrations (by finite differences), the dipoles, the Mayer bond orders and the Hirshfeld charges, whose free atoms are spherical, spin-restricted Hartree–Fock ones.", "energies": "Single points on those structures in def2-TZVPD, with no counterpoise correction. ωB97M-V is the main method, and each molecule has the spin that is lowest in it. Open shells are unrestricted, and so is a singlet saddle, pair's complex or molecule with a partly filled d shell, where ωB97X-D3(BJ) finds that lower. Those states were tested for stability only in that functional, from which the others start. The d⁰ molecules of Cr, Ru and Os were tested too, unless a doubt says otherwise, but are taken as open shells only where all four functionals prefer that by 8 kJ/mol or more, since exact exchange favours it. Other singlet molecules are restricted and untested. r²SCAN has no exact exchange, and usually puts barriers too low. Spin–orbit coupling is left out, but for the levels of free O, OH and halogen atoms, which are from separate first-order PBE0 runs in our DFT code.", "CCSD(T)": "On restricted Hartree–Fock orbitals with a frozen core, in def2-TZVPP, plus MP2's change on going to def2-QZVPP. It isn't extrapolated to a complete basis. Transition metals' outer s and p shells, and the d shells of Ga to Br and In to I, are correlated in these valence bases with no counterpoise correction, which overbinds their saddles and complexes (by up to 26 kJ/mol, or 39%, in a few tests in MP2).", "thermal_terms": "Ideal gases at 1 bar, of rigid rotors with unscaled harmonic vibrations, each in one conformer. The entropy of modes under about 100 cm⁻¹ is damped by Grimme's formula. All the methods share these terms.", "rates": "Transition-state theory from the free reactants over each saddle, with Eckart's tunnelling. That is in series with their meeting, as hard spheres 5 Å across, and with the products' parting, by detailed balance with such a meeting (or for a single product, with its falling apart at kT/h). They're forward rates, in the limit of high pressure, with any complex in a steady state. An error of 10 kJ/mol changes one eightfold at 300 °C. The shared entropies' error can be tenfold too, and isn't in the spread."}, "known_errors": ["Against measurements on small molecules, ωB97M-V missed three of our five marks. Its reaction enthalpies are off by 7 kJ/mol on average (8%) in 27 cases with no transition metal, which passed, and by 20 (24%) in 14 with one, which missed. Its 16 rates of abstraction are off threefold on average, which passed. Its 12 other rates are off twentyfold, and their changes between like cases by 106%, which missed. The worst are its only two of transition metals: Ti(NMe2)4 with NH3 is ten million times too slow, for no known reason, and Fe(CO)4 with H2, which changes spin, 20,000 times too fast. Its 20 activation energies are off by 7 kJ/mol (42%), which missed. In that order CCSD(T), which lacks that Ti case, is off by 6%, 16%, elevenfold, eightfold and 21%. Four more cases have no calculated rate. Nearly all the rates are of silanes and germanes, and none is of Mo, W, Ru, Rh or Ir, nor of an exchange between centres, a silylation, an addition to an oxo or a transfer of O.", "In 47 random cases with a rate, most of them small, a separate search from other random starts gave one over ten times higher in 1 (2%), by 300,000 times, and over ten times lower in 2.", "DFT refines only the potential's lowest saddle for a stage, unless that fails. "], "molecules": {"ZrCl4": {"spin": "singlet", "reacting_bonds": ["Zr–Cl 2.31 Å, order 1.12"], "charges_e": ["Zr +0.63"], "dipole_D": 0.01, "symmetry_number": 12}, "SiF4": {"spin": "singlet", "reacting_bonds": ["Si–F 1.57 Å, order 1.20"], "charges_e": ["Si +0.69"], "dipole_D": 0.0, "symmetry_number": 12}, "ZrCl3F": {"spin": "singlet", "reacting_bonds": ["Zr–F 1.88 Å, order 0.98"], "charges_e": ["Zr +0.74"], "dipole_D": 0.04, "symmetry_number": 3}, "SiClF3": {"spin": "singlet", "reacting_bonds": ["Si–Cl 2.00 Å, order 1.28"], "charges_e": ["Si +0.59"], "dipole_D": 0.63, "symmetry_number": 3}}, "reaction_enthalpy_at_298_K_kJ_mol": {"ωB97M-V": 29.5, "PW6B95-D3(BJ)": 35.5, "PBE0-D3(BJ)": 32.6, "r²SCAN-D4": 32.3, "CCSD(T)": 41.9, "range": "12.4 kJ/mol, 36% of their mean size", "signs": "agree"}, "of_which_zero_point_kJ_mol": -1.4, "reaction_entropy_at_298_K_J_mol_K": 25.7, "ωB97M-V_reaction_free_energy_at_1_bar_kJ_mol": {"100 °C": 19.8, "200 °C": 16.9, "300 °C": 13.9, "400 °C": 10.8}, "paths": [{"whole_spin": "singlet", "tries": 192, "path": "The lowest found. A lower one may exist.", "stages": [{"saddle_between": "the reactants' complex and an intermediate with both the old and the new bonds, by descents in DFT", "imaginary_mode_cm-1": "83i", "enthalpy_over_the_free_reactants_at_298_K_kJ_mol": {"ωB97M-V": 61.6, "PW6B95-D3(BJ)": 62.7, "PBE0-D3(BJ)": 66.5, "r²SCAN-D4": 61.9, "CCSD(T)": 76.0, "range": "14.4 kJ/mol, 22% of their mean size", "signs": "agree"}, "of_which_zero_point_kJ_mol": 1.9, "entropy_at_298_K_J_mol_K": -152.3, "parting": ["Zr–Cl 2.51 Å, order 0.62", "Si–F 1.75 Å, order 0.71"], "forming": ["Zr–F 2.18 Å, order 0.32", "Si–Cl 2.31 Å, order 0.66"], "charge_on_the_first_reactants_atoms_e": 0.14, "structure_Å": "Zr 0.00 0.00 0.00; Cl -0.74 0.84 2.03; Cl -2.36 -0.74 -0.46; Cl 1.59 -1.54 0.64; Cl 0.92 1.85 -1.01; F -3.28 -1.91 -2.66; Si -1.80 -1.33 -2.63; F -0.23 -0.98 -1.93; F -1.11 -2.51 -3.43; F -1.89 0.03 -3.42"}]}], "rates": {"°C": [100, 200, 300, 400], "log10_rate_constant_cm3_per_molecule_and_s": {"ωB97M-V": [-23.1, -21.1, -19.8, -18.9], "PW6B95-D3(BJ)": [-23.2, -21.3, -19.9, -19.0], "PBE0-D3(BJ)": [-23.8, -21.7, -20.3, -19.3], "r²SCAN-D4": [-23.1, -21.2, -19.9, -18.9], "CCSD(T)": [-25.1, -22.7, -21.1, -20.0], "range": [2.0, 1.6, 1.3, 1.1]}, "ωB97M-V_log10_chance_per_collision": [-13.5, -11.6, -10.3, -9.4], "ωB97M-V_limited_at_300_°C_by": "a saddle", "ωB97M-V_tunnelling_factor_at_the_highest_saddle": [1.0, 1.0, 1.0, 1.0]}, "doubts": ["Some of these results are doubtful; see the notes after them."], "notes_on_the_results": {"doubts": ["In DFT the singlet path stops at an intermediate, and the rest of the way wasn't followed, so a higher saddle may have been missed."]}, "run_times": ["search over shapes, conformers and spins, with the learned potential OrbMol-v2, 4 runs (5 atoms): 13 to 21 s each on 4 vCPUs (AMD EPYC, Intel Xeon).", "ωB97X-D3(BJ) relaxations and vibrations, and single points in four functionals, in PySCF, 4 runs (5 atoms): 58 to 164 s each on 8 vCPUs (AMD EPYC).", "search for a reaction's path, with the learned potential OrbMol-v2, 2 runs (10 atoms): 218 to 381 s each on 16 vCPUs (AMD EPYC).", "ωB97X-D3(BJ) saddle search and vibrations, and single points in four functionals, in PySCF (10 atoms): 2,359 s on 16 vCPUs (AMD EPYC).", "CCSD(T) in a triple-zeta basis, and MP2 in that and a quadruple-zeta one, in PySCF (10 atoms): 3,244 s on 32 vCPUs (AMD EPYC).", "CCSD(T) in a triple-zeta basis, and MP2 in that and a quadruple-zeta one, in PySCF, 4 runs (5 atoms): 86 to 397 s each on 8 vCPUs (AMD EPYC)."]}